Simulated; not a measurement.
{"series": "Adsorption of the compounds MH4 on hydroxylated wurtzite ZnO(10-10), with 3.0 terminal OH, 3.0 bridging OH and 3.0 H₂O per nm²", "what_changes": "the central atom M", "about": "These values are gathered from the members' own records, and the series may have further members that aren't given here. A pair of members is compared in the methods that have both. The methods disagree on it if two put it in opposite orders, each by more than any stated margin, and it's otherwise too close to tell if one is within that margin. Signs are counted likewise. A percentage is null where the mean size is within the margin. Agreement between methods doesn't show that they're right.", "quantities": [{"quantity": "adsorption energy, in eV", "methods_and_checks": ["Plane-wave PAW DFT, with one adsorbate in a periodic slab's cell. A learned potential proposed the poses, r²SCAN+rVV10 relaxed the best, and the other functionals took its lowest structure, which they relaxed again on metals and left as it was elsewhere, so another form may be lower in them. Each value is for the lowest structure found in which the adsorbate stays whole, counted from the clean slab and the free adsorbate, and is negative for binding. A member that reacted in every start, or in effect in its lowest structure, is missing. Reactions weren't searched for and no barrier was calculated, so a member with no remark on a lower product may be only metastable too. Members can also differ in their cell, as each one's coverage shows, and unlike surfaces in their slab's thickness and in how fully they're ended."], "members": [{"member": "CH4", "note": "0.7 per nm²; no bond to the surface; its class is unchecked against measurements", "r²SCAN+rVV10": -0.22, "rev-vdW-DF2": -0.16, "RPBE-D3": -0.23, "HSE06-D3": -0.2, "ωB97M-V": -0.21}, {"member": "SiH4", "note": "0.7 per nm²; no bond to the surface; its class is unchecked against measurements", "r²SCAN+rVV10": -0.32, "rev-vdW-DF2": -0.25, "RPBE-D3": -0.32, "HSE06-D3": -0.34, "ωB97M-V": -0.32}, {"member": "GeH4", "note": "0.7 per nm²; no bond to the surface; its class is unchecked against measurements", "r²SCAN+rVV10": -0.32, "rev-vdW-DF2": -0.24, "RPBE-D3": -0.33, "HSE06-D3": -0.34, "ωB97M-V": -0.32}], "agreement": {"margin": 0.05, "all methods": {"on_each_member's_sign": {"agree": 3, "disagree": 0}, "on_each_pair's_order": {"agree": 2, "disagree": 0, "too_close_to_tell": 1}}, "rev-vdW-DF2 against r²SCAN+rVV10": {"on_each_member's_sign": {"agree": 3, "disagree": 0}, "on_each_pair's_order": {"agree": 2, "disagree": 0, "too_close_to_tell": 1}, "mean_difference": 0.07, "mean_absolute_difference_as_percent_of_the_mean_size": 24.4, "mean_absolute_difference_in_changes_between_members_as_percent_of_their_mean_size": 20.0}, "RPBE-D3 against r²SCAN+rVV10": {"on_each_member's_sign": {"agree": 3, "disagree": 0}, "on_each_pair's_order": {"agree": 2, "disagree": 0, "too_close_to_tell": 1}, "mean_difference": -0.00667, "mean_absolute_difference_as_percent_of_the_mean_size": 2.3, "mean_absolute_difference_in_changes_between_members_as_percent_of_their_mean_size": 10.0}, "HSE06-D3 against r²SCAN+rVV10": {"on_each_member's_sign": {"agree": 3, "disagree": 0}, "on_each_pair's_order": {"agree": 2, "disagree": 0, "too_close_to_tell": 1}, "mean_difference": -0.00667, "mean_absolute_difference_as_percent_of_the_mean_size": 7.0, "mean_absolute_difference_in_changes_between_members_as_percent_of_their_mean_size": 40.0}, "ωB97M-V against r²SCAN+rVV10": {"on_each_member's_sign": {"agree": 3, "disagree": 0}, "on_each_pair's_order": {"agree": 2, "disagree": 0, "too_close_to_tell": 1}, "mean_difference": 0.00333, "mean_absolute_difference_as_percent_of_the_mean_size": 1.2, "mean_absolute_difference_in_changes_between_members_as_percent_of_their_mean_size": 10.0}}}]}